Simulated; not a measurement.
{"subject": "Diffusion of Mo along the coincidence interface of Cu(111) with β-Si3N4(0001)", "series": ["Solutes and the host's own atoms diffusing along the coincidence interface of Cu(111) with β-Si3N4(0001), in which the moving element changes", "Diffusion of Mo along interfaces of Cu (fcc), in which the liner or cap changes"], "method": "Plane-wave PAW r²SCAN, at a cutoff of 510 eV, with no spin–orbit coupling, zero-point energy, tunnelling or entropy. The periodic cell has 116 sites and one defect, 7.6 Å from its images. Its size is fixed, as are the atoms at its second interface, 14.0 Å away through the Cu and 11.9 Å on the other side. The perfect crystal's cell has 108 sites, and meshes that are about as dense. A learned potential proposed the defect's forms and the hops between them, some of several atoms at once, from 4.5 Å into the Cu, where heights are negative, to 1.0 Å beyond the interface. The guest wasn't tried on the sites of the Si3N4 or inside that, where it may lie lower. An optimiser of ours then relaxed on r²SCAN's forces the forms that might be lowest, and the forms and saddles of the lowest routes, aiming at 0.03 eV/Å, on 6 k-points and with a Gaussian smearing of 0.25 eV. It passed by those of the host's hops that the potential, corrected by the case's DFT results, put about 0.3 eV or more under their route's top. For some lesser hop it found only a path that stays under the route's top, and no saddle. Hops in which atoms pass from site to site in a ring round the cell were left out. Each relaxed hop was traced from end to end, in steps that move no atom by more than about 1 Å, so a short one may have no points but its ends and its top. No frequencies were calculated. Each energy is a single point on 42 k-points, with a search for lower electronic states, extrapolated from a smearing of 0.15 eV. There the program solves a few k-points and interpolates to the rest, and the search's trials take a coarser mesh. The other methods are such single points on r²SCAN's deciding structures, on 42 k-points, scaled to their own volume of Cu: PBEsol (480 eV, lengths × 0.9964) and RPBE (480 eV, lengths × 1.0269). Lengths, charges and moments are r²SCAN's. A route is a chain of hops that carries Mo on without end, at least partly along the named direction, and its migration barrier is its highest point over that defect's lowest form. A guest and its vacancy or extra atom travel together, within about half the cell's width, so routes on which they part are left out. Each activation energy counts from the lowest state in its own cell, so where the interface binds the mover it can have a higher one than the crystal and still carry more. An activation energy adds the cost of forming that defect from the lowest state of Mo in the same cell, with the host's atoms taken from or given to the perfect crystal.", "known_errors": "In random cases without a gap, a second search, twice as hard and on another potential, changed the easiest direction's value by 0.03 eV on average (2% of the mean value), and by over 0.1 eV in 4 of 32, and the other direction's by 0.02 eV on average (1% of the mean value), and by over 0.1 eV in 3 of 32. In tests, mostly of metals' grain boundaries, a new search in a cell of about twice the area changed the easiest direction's value by 0.15 eV on average (8% of the mean value), and by over 0.1 eV in 7 of 12, and the other direction's by 0.13 eV on average (6% of the mean value), and by over 0.1 eV in 3 of 11. One ordered boundary or interface at 0 K isn't a real one, which is more disordered and has many routes.", "lab_check": "This sort missed its lab check, of activation energies along wires' interfaces. Differences between liners or caps were off by 0.39 eV, or 128% of their measured size. Real liners and caps are often amorphous, and ours are crystals.", "clean_interface": {"method": "r²SCAN", "surface_cells_of_wire_and_partner": [9, 1], "angle_between_their_shortest_lattice_vectors_deg": 0.0, "wire_strain_percent": 0, "partner_principal_strains_percent": [-0.3, -0.3], "wire_thickness_A": 14.0, "partner_thickness_A": 11.8, "wire_atoms_in_a_full_layer": 9, "wire_atoms_added_at_the_interface": -3, "wires_outer_layers": [{"atoms": 6, "spacing_from_the_partners_first_layer_A": 1.36}], "pairs_across_the_interface": {"Cu-N": {"shortest_A": 2.0, "within_2.44_A": {"pairs_per_nm2": 12.0, "mean_A": 2.01}}, "Cu-Si": {"shortest_A": 2.43, "within_2.92_A": {"pairs_per_nm2": 12.0, "mean_A": 2.51}}}, "work_of_parting_one_layer_within_the_wire_J_m2": 2.68, "found_by": "learned potentials' searches over translations and the number of the wire's atoms, with the lowest forms relaxed in r²SCAN. The orientation and termination were chosen, and the interface was kept sharp."}, "in_the_perfect_crystal": [{"defect": "Mo on a site", "searched": {"PET-MAD": {"starts": 5, "forms": 1}, "r²SCAN": {"forms": 1}}, "forms": [{"form": "A", "Mo": {"neighbours_A": {"Cu": [2.57, 2.57, 2.57, 2.57, 2.57, 2.57, 2.57, 2.57, 2.57, 2.57, 2.57, 2.57]}, "next_atom_beyond_those_A": 3.57, "Voronoi_volume_A3": 12.0, "from_the_nearest_Cu_site_A": 0.0, "Bader_charge_e": 0.55, "moment_muB": 0.0}, "over_the_lowest_form_eV": {"r²SCAN": 0.0}}], "lowest_form_over_the_lowest_state_of_Mo_here_eV": {"r²SCAN": 0.0, "PBEsol": 0.0, "RPBE": 0.0}}, {"defect": "Mo in place of Cu, with one Cu vacancy", "searched": {"PET-MAD": {"starts": 20, "forms": 6, "paths": 9}, "r²SCAN": {"forms": 6, "paths": 2}}, "forms": [{"form": "A", "Mo": {"neighbours_A": {"Cu": [2.56, 2.57, 2.57, 2.57, 2.57, 2.57, 2.57, 2.58, 2.58, 2.58, 2.58, 2.58]}, "next_atom_beyond_those_A": 3.56, "Voronoi_volume_A3": 12.1, "from_the_nearest_Cu_site_A": 0.02, "Bader_charge_e": 0.55, "moment_muB": 0.0}, "emptiest_Cu_site_before_it_was_emptied": {"neighbours_A": {"Cu": [2.53, 2.53, 2.53, 2.53, 2.53, 2.53, 2.53, 2.53, 2.53, 2.53, 2.53, 2.53]}, "next_atom_beyond_those_A": 3.58, "Voronoi_volume_A3": 11.4}, "nearest_atom_to_that_site_now_A": 2.47, "Mo_to_that_A": 4.36, "over_the_lowest_form_eV": {"r²SCAN": 0.0}}, {"form": "B", "Mo": {"neighbours_A": {"Cu": [2.56, 2.57, 2.57, 2.57, 2.57, 2.57, 2.57, 2.57, 2.57, 2.57, 2.57, 2.57]}, "next_atom_beyond_those_A": 3.57, "Voronoi_volume_A3": 12.0, "from_the_nearest_Cu_site_A": 0.0, "Bader_charge_e": 0.54, "moment_muB": 0.06}, "emptiest_Cu_site_before_it_was_emptied": {"neighbours_A": {"Cu": [2.53, 2.53, 2.53, 2.53, 2.53, 2.53, 2.53, 2.53, 2.53, 2.53, 2.53, 2.53]}, "next_atom_beyond_those_A": 3.58, "Voronoi_volume_A3": 11.4}, "nearest_atom_to_that_site_now_A": 2.49, "Mo_to_that_A": 3.58, "over_the_lowest_form_eV": {"r²SCAN": 0.06}}, {"form": "C", "Mo": {"neighbours_A": {"Cu": [2.53, 2.53, 2.53, 2.53, 2.57, 2.57, 2.61, 2.61, 2.61, 2.61, 2.63]}, "next_atom_beyond_those_A": 3.44, "Voronoi_volume_A3": 13.1, "from_the_nearest_Cu_site_A": 0.12, "Bader_charge_e": 0.57, "moment_muB": 0.87}, "emptiest_Cu_site_before_it_was_emptied": {"neighbours_A": {"Cu": [2.53, 2.53, 2.53, 2.53, 2.53, 2.53, 2.53, 2.53, 2.53, 2.53, 2.53, 2.53]}, "next_atom_beyond_those_A": 3.58, "Voronoi_volume_A3": 11.4}, "nearest_atom_to_that_site_now_A": 2.4, "Mo_to_that_A": 2.4, "over_the_lowest_form_eV": {"r²SCAN": 0.06}}, {"form": "D", "Mo": {"neighbours_A": {"Cu": [2.56, 2.56, 2.57, 2.57, 2.57, 2.57, 2.58, 2.58, 2.58, 2.58, 2.59, 2.6]}, "next_atom_beyond_those_A": 3.56, "Voronoi_volume_A3": 12.1, "from_the_nearest_Cu_site_A": 0.02, "Bader_charge_e": 0.55, "moment_muB": 0.46}, "emptiest_Cu_site_before_it_was_emptied": {"neighbours_A": {"Cu": [2.53, 2.53, 2.53, 2.53, 2.53, 2.53, 2.53, 2.53, 2.53, 2.53, 2.53, 2.53]}, "next_atom_beyond_those_A": 3.58, "Voronoi_volume_A3": 11.4}, "nearest_atom_to_that_site_now_A": 2.43, "Mo_to_that_A": 5.03, "over_the_lowest_form_eV": {"r²SCAN": 0.07}}], "lowest_form_over_the_lowest_state_of_Mo_here_eV": {"r²SCAN": 1.12, "PBEsol": 1.21, "RPBE": 0.97}, "main_hops": [{"hop": 1, "between_forms": ["C", "C"], "atoms_that_move_A": [["Mo", 2.28]], "Mo_at_the_top": {"neighbours_A": {"Cu": [2.43, 2.43, 2.43, 2.44, 2.75, 2.76, 2.76, 2.76]}, "next_atom_beyond_those_A": 3.27, "Voronoi_volume_A3": 15.1, "Bader_charge_e": 0.64, "moment_muB": 1.7}, "top_over_its_two_ends_eV": {"r²SCAN": [0.79, 0.79]}, "top_over_the_lowest_form_eV": {"r²SCAN": 0.86}}], "lowest_route_in_any_direction": {"hops_in_a_repeat": 5, "repeat_A": 2.53, "highest_hop": 1, "migration_barrier_eV": {"r²SCAN": 0.86, "PBEsol": 0.96, "RPBE": 0.9}}}, {"defect": "Mo as an interstitial, or on a site beside an interstitial Cu atom", "not_calculated": "The learned potential put this defect's forms, and any routes that it found, over 1 eV above another's."}], "at_the_interface": [{"defect": "Mo on a site", "searched": {"PET-MAD": {"starts": 21, "forms": 5}, "r²SCAN": {"forms": 2}}, "forms": [{"form": "A", "Mo": {"height_A": -0.74, "neighbours_A": {"N": [2.01]}, "next_atom_beyond_those_A": 2.49, "Voronoi_volume_A3": 12.9, "from_the_nearest_Cu_site_A": 0.17, "Bader_charge_e": 0.76, "moment_muB": 0.98}, "over_the_lowest_form_eV": {"r²SCAN": 0.0}}], "lowest_form_over_the_lowest_state_of_Mo_here_eV": {"r²SCAN": 0.0, "PBEsol": 0.0, "RPBE": 0.0}}, {"defect": "Mo in place of Cu, with one Cu vacancy", "searched": {"PET-MAD": {"starts": 102, "forms": 70, "paths": 172}, "r²SCAN": {"forms": 12, "paths": 10, "further_tops_looked_at": 6}}, "forms": [{"form": "A", "Mo": {"height_A": -0.24, "neighbours_A": {"N": [2.12, 2.23, 2.4], "Cu": [2.54, 2.68, 2.68], "Si": [2.64]}, "next_atom_beyond_those_A": 2.73, "Voronoi_volume_A3": 13.6, "from_the_nearest_Cu_site_A": 0.85, "Bader_charge_e": 1.08, "moment_muB": 1.35}, "emptiest_Cu_site_before_it_was_emptied": {"height_A": -0.68, "neighbours_A": {"N": [2.01]}, "next_atom_beyond_those_A": 2.46, "Voronoi_volume_A3": 12.8}, "nearest_atom_to_that_site_now_A": 1.94, "Mo_to_that_A": 2.02, "over_the_lowest_form_eV": {"r²SCAN": 0.0}}, {"form": "B", "Mo": {"height_A": -0.73, "neighbours_A": {"N": [2.04]}, "next_atom_beyond_those_A": 2.5, "Voronoi_volume_A3": 13.1, "from_the_nearest_Cu_site_A": 0.19, "Bader_charge_e": 0.81, "moment_muB": 1.09}, "emptiest_Cu_site_before_it_was_emptied": {"height_A": -0.68, "neighbours_A": {"N": [2.01]}, "next_atom_beyond_those_A": 2.46, "Voronoi_volume_A3": 12.8}, "nearest_atom_to_that_site_now_A": 2.19, "Mo_to_that_A": 4.29, "over_the_lowest_form_eV": {"r²SCAN": 0.06}}, {"form": "C", "Mo": {"height_A": -0.73, "neighbours_A": {"N": [1.92]}, "next_atom_beyond_those_A": 2.49, "Voronoi_volume_A3": 13.5, "from_the_nearest_Cu_site_A": 0.28, "Bader_charge_e": 0.85, "moment_muB": 1.1}, "emptiest_Cu_site_before_it_was_emptied": {"height_A": -0.68, "neighbours_A": {"N": [2.01]}, "next_atom_beyond_those_A": 2.46, "Voronoi_volume_A3": 12.8}, "nearest_atom_to_that_site_now_A": 2.1, "Mo_to_that_A": 2.36, "over_the_lowest_form_eV": {"r²SCAN": 0.11}}, {"form": "D", "Mo": {"height_A": -0.34, "neighbours_A": {"N": [2.17, 2.24]}, "next_atom_beyond_those_A": 2.51, "Voronoi_volume_A3": 13.5, "from_the_nearest_Cu_site_A": 0.66, "Bader_charge_e": 0.97, "moment_muB": 1.64}, "emptiest_Cu_site_before_it_was_emptied": {"height_A": -0.68, "neighbours_A": {"N": [2.0]}, "next_atom_beyond_those_A": 2.41, "Voronoi_volume_A3": 12.2}, "nearest_atom_to_that_site_now_A": 1.86, "Mo_to_that_A": 2.06, "over_the_lowest_form_eV": {"r²SCAN": 0.27}}, {"form": "E", "Mo": {"height_A": -0.77, "neighbours_A": {"N": [2.0]}, "next_atom_beyond_those_A": 2.45, "Voronoi_volume_A3": 14.3, "from_the_nearest_Cu_site_A": 0.15, "Bader_charge_e": 0.75, "moment_muB": 1.24}, "emptiest_Cu_site_before_it_was_emptied": {"height_A": -0.68, "neighbours_A": {"N": [2.01]}, "next_atom_beyond_those_A": 2.46, "Voronoi_volume_A3": 12.8}, "nearest_atom_to_that_site_now_A": 2.09, "Mo_to_that_A": 2.44, "over_the_lowest_form_eV": {"r²SCAN": 0.4}}], "lowest_form_over_the_lowest_state_of_Mo_here_eV": {"r²SCAN": 0.51, "PBEsol": 0.54, "RPBE": 0.76}, "main_hops": [{"hop": 1, "between_forms": ["B", "E"], "atoms_that_move_A": [["Cu", 2.75]], "Cu_at_the_top": {"height_A": -0.51, "neighbours_A": {"Cu": [2.4, 2.44, 2.45, 2.72, 2.92], "N": [2.43, 2.61, 2.61], "Si": [2.96]}, "next_atom_beyond_those_A": 3.04, "Voronoi_volume_A3": 15.0, "Bader_charge_e": 0.37, "moment_muB": 0.02}, "top_over_its_two_ends_eV": {"r²SCAN": [0.97, 0.64]}, "top_over_the_lowest_form_eV": {"r²SCAN": 1.04}}, {"hop": 2, "between_forms": ["one that isn't listed", "one that isn't listed"], "atoms_that_move_A": [["Cu", 2.15]], "Cu_at_the_top": {"height_A": -0.93, "neighbours_A": {"N": [1.85]}, "next_atom_beyond_those_A": 2.31, "Voronoi_volume_A3": 13.9, "Bader_charge_e": 0.28, "moment_muB": 0.01}, "top_over_the_lowest_form_eV": {"r²SCAN": 1.07}}, {"hop": 3, "between_forms": ["D", "E"], "atoms_that_move_A": [["Mo", 2.04]], "Mo_at_the_top": {"height_A": -0.76, "neighbours_A": {"N": [2.09], "Cu": [2.44, 2.58, 2.62, 2.72], "Si": [2.45]}, "next_atom_beyond_those_A": 3.03, "Voronoi_volume_A3": 15.2, "Bader_charge_e": 0.73, "moment_muB": 1.93}, "top_over_its_two_ends_eV": {"r²SCAN": [0.8, 0.68]}, "top_over_the_lowest_form_eV": {"r²SCAN": 1.08}}, {"hop": 4, "between_forms": ["A", "D"], "atoms_that_move_A": [["Cu", 2.91]], "Cu_at_the_top": {"height_A": -1.08, "neighbours_A": {"N": [1.93], "Cu": [2.28, 2.34, 2.37], "Si": [2.34]}, "next_atom_beyond_those_A": 2.61, "Voronoi_volume_A3": 13.6, "Bader_charge_e": 0.17, "moment_muB": 0.04}, "top_over_its_two_ends_eV": {"r²SCAN": [1.11, 0.84]}, "top_over_the_lowest_form_eV": {"r²SCAN": 1.11}}], "lowest_route_along_[-101]": {"hops_in_a_repeat": 18, "repeat_A": {"[-101]": 3.79, "[1-21]": 6.57}, "highest_hop": 4, "migration_barrier_eV": {"r²SCAN": 1.11, "PBEsol": 1.41, "RPBE": 0.94}}, "lowest_route_along_[1-21]": {"hops_in_a_repeat": 18, "repeat_A": {"[-101]": 3.79, "[1-21]": 6.57}, "highest_hop": 4, "migration_barrier_eV": {"r²SCAN": 1.11, "PBEsol": 1.41, "RPBE": 0.94}}}, {"defect": "Mo as an interstitial, or on a site beside an interstitial Cu atom", "searched": {"PET-MAD": {"starts": 167, "forms": 30, "paths": 606}, "r²SCAN": {"forms": 14, "paths": 7, "further_tops_looked_at": 16}}, "forms": [{"form": "A", "Mo": {"height_A": -0.75, "neighbours_A": {"N": [2.03]}, "next_atom_beyond_those_A": 2.49, "Voronoi_volume_A3": 12.9, "from_the_nearest_Cu_site_A": 0.22, "Bader_charge_e": 0.77, "moment_muB": 1.04}, "Cu_atom_farthest_off_a_site": {"height_A": -1.23, "neighbours_A": {"N": [2.06], "Si": [2.24], "Cu": [2.26, 2.31, 2.51, 2.51, 2.62]}, "next_atom_beyond_those_A": 2.73, "Voronoi_volume_A3": 12.0, "from_the_nearest_Cu_site_A": 1.85}, "Mo_to_that_A": 3.1, "host_atoms_well_off_their_sites": 1, "over_the_lowest_form_eV": {"r²SCAN": 0.0}}, {"form": "B", "Mo": {"height_A": -0.73, "neighbours_A": {"N": [2.02]}, "next_atom_beyond_those_A": 2.52, "Voronoi_volume_A3": 12.9, "from_the_nearest_Cu_site_A": 0.13, "Bader_charge_e": 0.73, "moment_muB": 0.95}, "Cu_atom_farthest_off_a_site": {"height_A": -1.23, "neighbours_A": {"N": [2.01], "Cu": [2.24, 2.3, 2.55, 2.62, 2.64, 2.65], "Si": [2.29]}, "next_atom_beyond_those_A": 2.94, "Voronoi_volume_A3": 12.4, "from_the_nearest_Cu_site_A": 1.86}, "Mo_to_that_A": 3.1, "host_atoms_well_off_their_sites": 1, "over_the_lowest_form_eV": {"r²SCAN": 0.06}}, {"form": "C", "Mo": {"height_A": -0.74, "neighbours_A": {"N": [2.02]}, "next_atom_beyond_those_A": 2.5, "Voronoi_volume_A3": 13.0, "from_the_nearest_Cu_site_A": 0.18, "Bader_charge_e": 0.75, "moment_muB": 1.01}, "Cu_atom_farthest_off_a_site": {"height_A": -1.2, "neighbours_A": {"N": [1.94], "Cu": [2.32, 2.32, 2.33]}, "next_atom_beyond_those_A": 2.62, "Voronoi_volume_A3": 12.8, "from_the_nearest_Cu_site_A": 2.08}, "Mo_to_that_A": 3.85, "host_atoms_well_off_their_sites": 1, "over_the_lowest_form_eV": {"r²SCAN": 0.07}}, {"form": "D", "Mo": {"height_A": -0.72, "neighbours_A": {"N": [2.12]}, "next_atom_beyond_those_A": 2.56, "Voronoi_volume_A3": 13.6, "from_the_nearest_Cu_site_A": 0.12, "Bader_charge_e": 0.8, "moment_muB": 1.8}, "Cu_atom_farthest_off_a_site": {"height_A": -1.16, "neighbours_A": {"N": [1.95], "Cu": [2.33, 2.33, 2.35], "Si": [2.57, 2.59]}, "next_atom_beyond_those_A": 2.7, "Voronoi_volume_A3": 12.9, "from_the_nearest_Cu_site_A": 2.08}, "Mo_to_that_A": 2.8, "host_atoms_well_off_their_sites": 1, "over_the_lowest_form_eV": {"r²SCAN": 0.24}}, {"form": "E", "Mo": {"height_A": -0.19, "neighbours_A": {"N": [2.16, 2.21, 2.41], "Cu": [2.56, 2.66, 2.68]}, "next_atom_beyond_those_A": 2.74, "Voronoi_volume_A3": 13.9, "from_the_nearest_Cu_site_A": 0.92, "Bader_charge_e": 1.13, "moment_muB": 1.46}, "Cu_atom_farthest_off_a_site": {"height_A": -1.22, "neighbours_A": {"N": [2.05], "Cu": [2.25, 2.42, 2.43, 2.54], "Si": [2.28]}, "next_atom_beyond_those_A": 2.76, "Voronoi_volume_A3": 13.7, "from_the_nearest_Cu_site_A": 1.87}, "Mo_to_that_A": 3.61, "host_atoms_well_off_their_sites": 2, "over_the_lowest_form_eV": {"r²SCAN": 1.39}}], "lowest_form_over_the_lowest_state_of_Mo_here_eV": {"r²SCAN": 0.4, "PBEsol": 0.41, "RPBE": 0.22}, "main_hops": [{"hop": 1, "between_forms": ["E", "D"], "atoms_that_move_A": [["Cu", 2.06], ["Mo", 2.01]], "Mo_at_the_top": {"height_A": -0.27, "neighbours_A": {"N": [2.18, 2.34, 2.6], "Cu": [2.45, 2.6, 2.71], "Si": [2.79]}, "next_atom_beyond_those_A": 2.86, "Voronoi_volume_A3": 14.1, "Bader_charge_e": 1.1, "moment_muB": 1.97}, "top_over_its_two_ends_eV": {"r²SCAN": [0.36, 1.51]}, "top_over_the_lowest_form_eV": {"r²SCAN": 1.75}}], "lowest_route_along_[-101]": {"highest_hop": 1, "migration_barrier_eV": {"r²SCAN": 1.75, "PBEsol": 1.82, "RPBE": 1.73}}, "lowest_route_along_[1-21]": {"highest_hop": 1, "migration_barrier_eV": {"r²SCAN": 1.75, "PBEsol": 1.82, "RPBE": 1.73}}}], "result": {"in the perfect crystal": {"carried_in_r²SCAN_by": "Mo in place of Cu, with one Cu vacancy", "activation_energy_eV": {"r²SCAN": 1.97, "PBEsol": 2.17, "RPBE": 1.88}}, "along [-101]": {"carried_in_r²SCAN_by": "Mo in place of Cu, with one Cu vacancy", "activation_energy_eV": {"r²SCAN": 1.63, "PBEsol": 1.94, "RPBE": 1.7}}, "along [1-21]": {"carried_in_r²SCAN_by": "Mo in place of Cu, with one Cu vacancy", "activation_energy_eV": {"r²SCAN": 1.63, "PBEsol": 1.94, "RPBE": 1.7}}, "segregation_energy_eV_negative_if_bound": {"r²SCAN": -0.63, "PBEsol": -0.47, "RPBE": -0.63}, "easiest_top_over_the_lowest_state_in_the_perfect_crystal_eV": {"r²SCAN": 1.0, "PBEsol": 1.47, "RPBE": 1.08}, "easiest_direction_less_the_perfect_crystal_eV": {"r²SCAN": -0.34, "PBEsol": -0.23, "RPBE": -0.17}, "agreement": "The methods agree on the sign. In r²SCAN, PBEsol and RPBE the activation energy is lower along the interface. They span 0.17 eV, or 50% of the largest.", "with_the_segregation_energy_counted": {"about": "That difference plus the segregation energy is the change in the activation energy of the flux of Mo, while it's dilute and in equilibrium with the perfect crystal. A strongly bound one soon fills its sites, and then gains less.", "easiest_direction_less_the_perfect_crystal_eV": {"r²SCAN": -0.97, "PBEsol": -0.7, "RPBE": -0.8}, "agreement": "The methods agree on the sign. In r²SCAN, PBEsol and RPBE that flux has a lower activation energy along the interface. They span 0.27 eV, or 28% of the largest."}, "log10_rates": {"about": "The common logarithm of (kT/h) exp(−E/kT), per second, with that activation energy as E. The prefactor is assumed, and entropies and correlation are left out, so it may be off by a few powers of ten.", "at_100_C": {"easiest direction": {"r²SCAN": -9.1, "PBEsol": -13.3, "RPBE": -10.1, "spread": 4.2}, "perfect crystal": {"r²SCAN": -13.7, "PBEsol": -16.4, "RPBE": -12.5, "spread": 3.9}}, "at_400_C": {"easiest direction": {"r²SCAN": 0.9, "PBEsol": -1.4, "RPBE": 0.4, "spread": 2.3}, "perfect crystal": {"r²SCAN": -1.6, "PBEsol": -3.1, "RPBE": -0.9, "spread": 2.2}}}}, "structures": {"of": "Mo in place of Cu, with one Cu vacancy, at the interface, relaxed in r²SCAN", "cell_A": [[7.5849, 0.0, 0.0], [-3.7924, 6.5687, 0.0], [0.0, 0.0, 25.8632]], "interface_at_z_A": 12.93, "symbols": "Si Si Si N N N N Si Si Si N N N N Cu Cu Cu Cu Cu Cu Cu Cu Cu Si Si Si N N N N Si Si Si N N N N Si Si Si N N N N Si Si Si N N N N Si Si Si N N N N Si Si Si N N N N Cu Cu Cu Cu Cu Cu Cu Cu Cu Cu Cu Cu Cu Cu Cu Cu Cu Cu Cu Cu Cu Cu Cu Cu Cu Cu Cu Cu Cu Cu Cu Cu Cu Cu Cu Cu Cu Cu Cu Cu Cu Cu Cu Cu Cu Cu Cu Cu Cu Mo", "lowest_form_A": [[0.22, 2.67, 22.4], [1.38, 5.42, 22.4], [-1.58, 5.06, 22.4], [0.01, 4.39, 22.44], [6.22, 1.98, 22.35], [2.78, 4.4, 22.35], [2.4, 0.21, 22.35], [3.6, 3.95, 23.8], [2.38, 1.15, 23.8], [5.42, 1.49, 23.8], [3.8, 2.2, 23.8], [-2.41, 4.61, 23.84], [1.02, 2.18, 23.84], [1.41, 6.37, 23.84], [2.53, 3.04, 25.83], [1.3, 5.21, 25.47], [3.7, 0.68, 25.83], [5.16, 2.87, 25.83], [3.75, 5.14, 25.85], [6.37, 0.77, 25.85], [0.07, 2.86, 25.47], [-1.35, 5.09, 25.47], [1.28, 0.68, 25.85], [0.38, 2.74, 13.61], [1.44, 5.48, 13.53], [-1.61, 5.17, 13.54], [0.01, 4.47, 13.45], [6.37, 2.02, 13.6], [2.69, 4.24, 13.66], [2.44, 0.35, 13.62], [3.64, 3.96, 15.08], [2.41, 1.18, 15.13], [5.48, 1.52, 15.0], [3.84, 2.22, 14.86], [-2.39, 4.71, 15.07], [1.05, 2.23, 15.17], [1.47, 6.37, 15.06], [0.2, 2.7, 16.57], [1.42, 5.44, 16.52], [-1.56, 5.1, 16.54], [0.02, 4.42, 16.51], [6.2, 2.0, 16.52], [2.82, 4.41, 16.54], [2.43, 0.25, 16.57], [3.62, 3.94, 18.0], [2.42, 1.2, 18.02], [5.39, 1.52, 17.98], [3.8, 2.22, 17.96], [-2.39, 4.64, 18.0], [1.0, 2.19, 18.02], [1.44, 6.37, 17.99], [0.2, 2.68, 19.48], [1.4, 5.43, 19.46], [-1.57, 5.08, 19.47], [0.01, 4.4, 19.46], [6.2, 1.98, 19.45], [2.8, 4.42, 19.45], [2.4, 0.24, 19.46], [3.61, 3.92, 20.91], [2.41, 1.18, 20.92], [5.38, 1.51, 20.91], [3.8, 2.2, 20.92], [-2.4, 4.62, 20.91], [1.01, 2.19, 20.92], [1.41, 6.36, 20.92], [3.79, 2.17, 1.99], [2.49, 4.39, 1.97], [1.25, 6.54, 1.95], [-1.23, 2.19, 1.98], [-2.52, 4.36, 1.96], [0.0, -0.02, 2.01], [1.26, 2.18, 1.96], [-0.0, 4.36, 1.68], [-1.27, 6.5, 1.97], [5.05, 1.42, 4.02], [3.78, 3.62, 4.02], [2.51, 5.8, 4.03], [-0.0, 1.43, 4.04], [-1.26, 3.62, 3.99], [-2.53, 5.79, 4.04], [2.51, 1.41, 4.03], [1.24, 3.62, 4.0], [-0.01, 5.77, 3.99], [-0.02, 2.87, 6.09], [-1.28, 5.04, 6.09], [1.24, 0.67, 6.11], [2.5, 2.86, 6.08], [1.25, 5.05, 6.1], [3.78, 0.65, 6.08], [5.04, 2.86, 6.07], [3.77, 5.05, 6.09], [6.3, 0.66, 6.08], [1.23, 2.11, 8.16], [0.01, 4.3, 8.17], [2.5, -0.09, 8.16], [3.75, 2.1, 8.14], [2.51, 4.29, 8.2], [5.04, -0.08, 8.16], [6.28, 2.1, 8.12], [-2.58, 4.3, 8.12], [-0.03, -0.09, 8.16], [2.47, 1.34, 10.24], [1.26, 3.52, 10.33], [-0.01, 5.75, 10.23], [3.75, 3.48, 10.27], [2.48, 5.72, 10.26], [-0.08, 1.39, 10.21], [-1.26, 3.58, 10.09], [-2.56, 5.7, 10.2], [6.14, 0.55, 12.2], [5.38, 2.96, 12.16], [3.93, 4.93, 12.23], [1.07, 0.59, 12.18], [4.98, 1.37, 10.22], [2.82, 2.35, 12.7]], "top_of_the_easiest_route_A": [[0.22, 2.67, 22.4], [1.38, 5.42, 22.4], [-1.58, 5.06, 22.4], [0.01, 4.39, 22.44], [6.22, 1.98, 22.35], [2.78, 4.4, 22.35], [2.4, 0.21, 22.35], [3.6, 3.95, 23.8], [2.38, 1.15, 23.8], [5.42, 1.49, 23.8], [3.8, 2.2, 23.8], [-2.41, 4.61, 23.84], [1.02, 2.18, 23.84], [1.41, 6.37, 23.84], [2.53, 3.04, 25.83], [1.3, 5.21, 25.47], [3.7, 0.68, 25.83], [5.16, 2.87, 25.83], [3.75, 5.14, 25.85], [6.37, 0.77, 25.85], [0.07, 2.86, 25.47], [-1.35, 5.09, 25.47], [1.28, 0.68, 25.85], [0.38, 2.71, 13.63], [1.46, 5.46, 13.57], [-1.61, 5.07, 13.66], [0.03, 4.44, 13.56], [6.36, 2.0, 13.6], [2.75, 4.28, 13.64], [2.36, 0.26, 13.69], [3.62, 3.92, 15.1], [2.4, 1.14, 15.14], [5.47, 1.51, 15.01], [3.82, 2.19, 14.86], [-2.4, 4.62, 15.15], [1.05, 2.2, 15.19], [1.48, 6.37, 15.09], [0.2, 2.69, 16.59], [1.41, 5.42, 16.54], [-1.56, 5.08, 16.59], [0.02, 4.4, 16.55], [6.19, 1.99, 16.53], [2.81, 4.39, 16.55], [2.42, 0.23, 16.59], [3.61, 3.92, 18.01], [2.41, 1.18, 18.03], [5.38, 1.52, 17.99], [3.8, 2.2, 17.97], [-2.4, 4.62, 18.03], [1.0, 2.18, 18.03], [1.43, 6.36, 18.0], [0.2, 2.68, 19.48], [1.4, 5.42, 19.47], [-1.57, 5.08, 19.48], [0.01, 4.39, 19.47], [6.2, 1.97, 19.45], [2.8, 4.4, 19.46], [2.4, 0.23, 19.47], [3.6, 3.92, 20.91], [2.41, 1.17, 20.92], [5.38, 1.51, 20.91], [3.8, 2.2, 20.92], [-2.4, 4.62, 20.93], [1.01, 2.19, 20.93], [1.41, 6.36, 20.92], [3.81, 2.18, 1.98], [2.51, 4.4, 1.96], [1.27, 6.55, 1.94], [-1.2, 2.2, 1.96], [-2.5, 4.37, 1.94], [0.02, -0.01, 2.0], [1.28, 2.19, 1.94], [0.02, 4.37, 1.67], [-1.26, 6.51, 1.96], [5.09, 1.44, 3.99], [3.81, 3.64, 4.01], [2.54, 5.82, 4.01], [0.03, 1.45, 4.01], [-1.23, 3.64, 3.96], [-2.51, 5.82, 4.02], [2.54, 1.43, 4.0], [1.27, 3.64, 3.97], [0.02, 5.8, 3.96], [0.03, 2.89, 6.05], [-1.23, 5.07, 6.04], [1.28, 0.7, 6.07], [2.54, 2.9, 6.06], [1.29, 5.08, 6.04], [3.82, 0.69, 6.02], [5.09, 2.89, 6.04], [3.81, 5.08, 6.07], [6.36, 0.7, 6.05], [1.28, 2.15, 8.14], [0.06, 4.32, 8.08], [2.55, -0.04, 8.07], [3.82, 2.15, 8.09], [2.56, 4.34, 8.17], [5.12, -0.02, 8.06], [6.35, 2.14, 8.12], [-2.51, 4.33, 8.09], [0.02, -0.03, 8.15], [2.55, 1.43, 10.12], [1.33, 3.56, 10.3], [0.12, 5.76, 9.99], [3.83, 3.56, 10.24], [2.56, 5.78, 10.22], [0.03, 1.42, 10.3], [-1.18, 3.64, 10.1], [-2.51, 5.77, 10.13], [6.09, 0.56, 12.2], [5.4, 3.02, 12.17], [3.98, 5.02, 12.21], [2.77, -0.14, 11.85], [5.07, 1.43, 10.18], [2.72, 2.35, 12.66]]}, "run_times": ["search for forms and paths on the learned potential PET-MAD, 28 runs (107 to 117 atoms): 2 to 4,255 s each on 8 vCPUs (AMD EPYC, Intel Xeon).", "search for forms and paths on the learned potential PET-MAD, 2 runs (115 to 117 atoms): 925 to 2,524 s each on 16 vCPUs (AMD EPYC).", "force constants on the learned potential PET-MAD, from which DFT's optimiser starts, 18 runs (115 to 117 atoms): 30 to 139 s each on 8 vCPUs (AMD EPYC, Intel Xeon).", "r²SCAN relaxations of forms, paths and saddles in the DFT code, 27 runs (115 to 117 atoms): 10 to 367 s each on one H100.", "r²SCAN single point, with a search for lower electronic states, in the DFT code, 23 runs (107 to 117 atoms): 24 to 69 s each on one H100.", "PBEsol stresses of the perfect crystal, for its lattice, in the DFT code (1 atoms): 4 s on 16 vCPUs (AMD EPYC).", "PBEsol single point, with a search for lower electronic states, in the DFT code, 12 runs (107 to 117 atoms): 20 to 37 s each on one H100.", "RPBE stresses of the perfect crystal, for its lattice, in the DFT code (1 atoms): 5 s on 16 vCPUs (AMD EPYC).", "RPBE single point, with a search for lower electronic states, in the DFT code, 12 runs (107 to 117 atoms): 21 to 32 s each on one H100.", "r²SCAN single point, with a search for lower electronic states, in the DFT code (116 atoms): 39 s on one H200.", "PBEsol single point, with a search for lower electronic states, in the DFT code (116 atoms): 24 s on one H200.", "RPBE single point, with a search for lower electronic states, in the DFT code (116 atoms): 19 s on one H200.", "r²SCAN relaxations of forms, paths and saddles in the DFT code, 8 runs (107 to 108 atoms): 448 to 1,372 s each on 16 vCPUs (AMD EPYC 9755, Intel Xeon 6975P-C, Intel Xeon Platinum 8488C)."]}